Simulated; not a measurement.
{"material": "Fm-3m SrS(100) on I4₁/amd TaBO₄(110)", "family": "junctions of semiconductors and insulators", "design": {"substrate": "TaBO4", "film": "SrS", "fit": 1}, "method": "One abrupt interface between two stoichiometric slabs in vacuum, at 0 K, with the film strained to the substrate. Indices are on the axes of each space group's standard setting. Each crystal was relaxed beforehand in r²SCAN+rVV10 in VASP. The learned potential PET-MAD ranked its faces and endings, and with D3 chose the arrangement, and but for magnetic metals and some other magnets set the film's thinning and inner displacements and each slab's far face, which DFT holds as they are. r²SCAN+rVV10 in our DFT code (PAW, 480 eV, dipole correction) relaxed up to 6 Å on each side of the interface, and the same atoms of each slab alone, for up to three pairs of endings. The values are those of the pair with the highest work of separation less the cost of its two cuts, which is the potential's less what the bare slabs gain in DFT. Band edges are those of the unstrained bulk crystals in HSE06, plus any spin–orbit shift from r²SCAN in VASP, lined up by the atoms' potentials in each slab's middle, and followed to the interface along any field there.", "check_against_measurements": {"summary": "The valence offsets were compared with published measurements on 103 pairs, whatever face was measured, and the conduction offsets on 40, many of them derived from measured gaps. They were 0.91 and 0.93 eV off (root mean square). Half of the valence offsets were within 0.38 eV, but 19 missed by over 1 eV, and the worst by 3.9 eV. Sorted afterwards, those with a face that is said to be made neutral by a partly filled plane, or with a warning of a field, did no better than predicting no change, and those with a gap of over 6 eV were about 1.2 eV off. The work and the dipole are unchecked. About a fifth of the library was added after this comparison: most of its magnets, ordered alloys and semimetals, every crystal of over 24 atoms, and those with Pr, Nd or a noble gas.", "properties": {"valence offset": {"bar": "missed, with a mean error in a change of 0.92 eV, against a bar of 0.35 and 1.76 for predicting no change", "least_change_taken_as_resolved": "0.95 eV"}, "conduction offset": {"bar": "missed, with a mean error in a change of 0.70 eV, against a bar of 0.35 and 1.42 for predicting no change", "least_change_taken_as_resolved": "0.95 eV"}}}, "known_limit": "Our DFT code often warns that a k-mesh, which is shifted off Γ, lacks the crystal's symmetry. For 107 bulk crystals with that warning, the HSE06 gaps were within 0.1 eV of VASP's. Its effect on the slabs is untested.", "warnings": ["Nothing tests how far the two crystals would react in time, or whether this interface could be grown. Other faces, endings or oxygen contents can give very different values."], "substrate": {"formula": "TaBO4", "space_group": "I4_1/amd", "lattice_lengths_A": [6.203, 6.203, 5.486], "face": "(110)", "cells_in_the_ending": 1, "outer_planes_before_relaxing": "O₂, TaB at 0.8 Å, O₂ at 1.6 Å, O₂ at 2.2 Å", "on_the_relaxed_bare_face": "each element's outermost atom lies at a depth of 0.0 Å for O, 0.7 Å for B and 1.0 Å for Ta", "hse06_gap_eV": 5.29, "r2scan_rvv10_gap_without_spin_orbit_coupling_eV": 4.11, "spin_orbit_coupling_included": true, "bare_ionisation_energy_eV": 9.43, "bare_electron_affinity_eV": 4.13}, "film": {"formula": "SrS", "space_group": "Fm-3m", "lattice_lengths_A": [6.025, 6.025, 6.025], "face": "(100)", "cells_in_the_ending": 1, "outer_planes_before_relaxing": "SrS, SrS at 3.0 Å", "on_the_relaxed_bare_face": "each element's outermost atom lies at a depth of 0.0 Å for S and 0.0 Å for Sr", "note": "The lattice lengths are the unstrained crystal's, and the bare levels the strained film's.", "hse06_gap_eV": 3.42, "r2scan_rvv10_gap_without_spin_orbit_coupling_eV": 2.86, "spin_orbit_coupling_included": true, "bare_ionisation_energy_eV": 5.12, "bare_electron_affinity_eV": 1.7}, "fit": "4 cells of SrS(100) on 3 of TaBO₄(110), with [01-1] along [1-10], in 72.2 Å² and 192 atoms; the film is strained by +3.0% and −3.4% in the plane and +0.2% along its normal", "values": {"valence_offset_eV": 3.99, "conduction_offset_eV": 2.11, "work_of_separation_J_per_m2": 0.43, "shortest_distance_across_A": 2.67, "interface_dipole_eV": -0.32, "alignment": "staggered (type II), with the lower conduction edge in TaBO₄ and the higher valence edge in SrS"}, "standard_errors": {}, "definitions": {"valence_offset_eV": "The film's valence edge less the substrate's.", "conduction_offset_eV": "The film's conduction edge less the substrate's.", "work_of_separation_J_per_m2": "The energy to part the interface into two relaxed slabs, with the film still strained.", "shortest_distance_across_A": "The shortest distance between an atom of the substrate and one of the film.", "interface_dipole_eV": "How far joining raises the film's levels against the substrate's, from where a common vacuum level puts them."}, "search": ["the learned potential PET-MAD, with D3's dispersion, relaxed 32 placings, and has a work of separation of 0.61 J/m² for this one", "TaBO₄ ends, before relaxing and in one cell of its face, in O₂, TaB at 0.8 Å, O₂ at 1.6 Å, O₂ at 2.2 Å", "SrS ends, before relaxing and in one cell of its face, in SrS, SrS at 3.0 Å"], "other_endings": [], "bonding": "shortest distance across 2.67 Å (Sr–O, the film's atom first); contacts within 1.17 times their covalent radii and 0.7 Å of both atoms' shortest: Sr–O 6.9 per nm² at 2.67–3.02 Å, Sr–Ta 1.4 per nm² at 3.71 Å", "structure": {"cell_A": [[-7.438, 4.652, 0.0], [-0.645, -9.303, 0.0], [0.0, 0.0, 48.0]], "symbols": "O O Ta B O O O O Ta B O O O O Ta B O O O O Ta B O O O O Ta B O O O O Ta B O O O O Ta B O O O O Ta B O O O O Ta B O O O O Ta B O O O O Ta B O O O O Ta B O O O O Ta B O O O O Ta B O O O O Ta B O O O O Ta B O O O O Ta B O O O O Ta B O O O O Ta B O O O O Ta B O O O O Ta B O O O O Ta B O O O O Ta B O O O O Ta B O O Sr S Sr S Sr S Sr S Sr S Sr S Sr S Sr S Sr S Sr S Sr S Sr S Sr S Sr S Sr S Sr S Sr S Sr S Sr S Sr S Sr S Sr S Sr S Sr S", "substrate_atoms": 144, "positions_from_the_learned_potential_A": [[-6.45, 1.04, 6.56], [-3.88, -1.05, 6.55], [-0.32, -4.65, 7.54], [-4.04, -2.33, 7.28], [-7.55, 2.05, 8.17], [-2.81, -2.04, 8.18], [-1.72, -4.28, 8.88], [-1.19, -0.37, 8.89], [-1.45, -2.32, 9.64], [-2.91, -4.65, 9.67], [-3.06, -3.43, 10.44], [-7.29, 3.43, 10.44], [-2.43, -1.23, 11.05], [-0.47, -3.43, 11.05], [-4.04, -2.33, 11.84], [-7.76, -0.0, 11.84], [-3.76, -0.4, 12.62], [-6.58, 0.4, 12.62], [-0.28, -1.93, 13.25], [-2.63, -2.72, 13.25], [-2.91, -4.65, 14.03], [-1.45, -2.33, 14.03], [-1.61, -1.09, 14.82], [-1.3, -3.56, 14.82], [-6.15, 1.09, 15.44], [-4.2, -1.09, 15.44], [-7.76, -0.0, 16.22], [-4.04, -2.33, 16.22], [-7.48, 1.93, 17.01], [-2.87, -1.93, 17.01], [-1.73, -4.25, 17.63], [-1.18, -0.4, 17.63], [-1.45, -2.33, 18.42], [-2.91, -4.65, 18.42], [-3.06, -3.43, 19.23], [-7.29, 3.43, 19.23], [-2.44, -1.22, 19.84], [-0.46, -3.43, 19.83], [-4.04, -2.32, 20.61], [-7.75, -0.0, 20.58], [-3.78, -0.36, 21.41], [-6.57, 0.37, 21.41], [-0.23, -2.05, 22.11], [-2.68, -2.59, 22.11], [-2.91, -4.65, 22.67], [-1.45, -2.34, 22.99], [-1.23, -1.07, 23.79], [-1.66, -3.63, 23.75], [-1.92, -8.26, 6.56], [-6.14, 3.6, 6.55], [-2.59, 0.0, 7.54], [-6.3, 2.32, 7.28], [-3.02, -7.25, 8.17], [-5.07, 2.61, 8.18], [-3.98, 0.38, 8.88], [-4.1, -5.02, 8.89], [-4.36, -6.98, 9.64], [-5.17, 0.0, 9.67], [-5.32, 1.22, 10.44], [-2.76, -5.88, 10.44], [-5.34, -5.88, 11.05], [-2.74, 1.23, 11.05], [-6.31, 2.33, 11.84], [-2.59, -0.0, 11.84], [-6.67, -5.05, 12.62], [-1.41, 0.4, 12.62], [-3.19, -6.58, 13.25], [-4.89, 1.93, 13.25], [-5.17, -0.0, 14.03], [-3.72, 2.33, 14.03], [-4.52, -5.75, 14.82], [-3.56, 1.09, 14.82], [-1.62, -8.21, 15.44], [-6.46, 3.56, 15.44], [-2.59, -0.0, 16.22], [-6.31, 2.33, 16.22], [-2.95, -7.38, 17.01], [-5.13, 2.72, 17.01], [-4.0, 0.4, 17.63], [-4.08, -5.05, 17.63], [-3.72, 2.33, 18.42], [-5.17, -0.0, 18.42], [-5.32, 1.22, 19.23], [-2.76, -5.88, 19.22], [-5.35, -5.87, 19.83], [-2.74, 1.22, 19.84], [-6.31, 2.32, 20.61], [-2.59, 0.0, 20.6], [-6.69, -5.03, 21.39], [-1.4, 0.37, 21.41], [-3.13, -6.71, 22.1], [-4.94, 2.04, 22.1], [-5.18, -0.0, 22.73], [-4.36, -6.96, 22.96], [-4.19, -5.67, 23.72], [-3.91, 1.08, 23.77], [-4.19, -3.61, 6.56], [-1.61, -5.7, 6.55], [-5.5, -4.65, 7.54], [-1.78, -6.98, 7.28], [-5.28, -2.6, 8.17], [-0.55, -6.69, 8.18], [-6.89, -4.28, 8.88], [-6.37, -0.37, 8.89], [-6.63, -2.32, 9.64], [-0.65, -9.3, 9.67], [-0.79, -8.08, 10.44], [-5.02, -1.22, 10.44], [-7.61, -1.23, 11.05], [-5.65, -3.43, 11.05], [-1.78, -6.98, 11.84], [-5.5, -4.65, 11.84], [-1.5, -5.05, 12.62], [-4.32, -4.25, 12.62], [-5.45, -1.93, 13.25], [-7.8, -2.72, 13.25], [0.0, 0.0, 14.03], [-6.63, -2.33, 14.03], [-6.78, -1.09, 14.82], [-6.47, -3.56, 14.82], [-3.88, -3.56, 15.44], [-1.93, -5.75, 15.44], [-5.5, -4.65, 16.22], [-1.78, -6.98, 16.22], [-5.22, -2.72, 17.01], [-0.6, -6.58, 17.01], [-6.91, -4.25, 17.63], [-6.35, -0.4, 17.63], [-6.63, -2.33, 18.42], [0.0, 0.0, 18.42], [-0.8, -8.08, 19.23], [-5.02, -1.22, 19.23], [-7.6, -1.23, 19.83], [-5.65, -3.43, 19.83], [-1.78, -6.98, 20.6], [-5.5, -4.65, 20.57], [-1.5, -5.03, 21.38], [-4.32, -4.27, 21.38], [-5.4, -2.03, 22.08], [-7.86, -2.61, 22.09], [-8.07, -4.64, 22.71], [-6.63, -2.33, 22.92], [-6.49, -1.08, 23.73], [-6.76, -3.59, 23.71], [-3.55, -1.55, 41.41], [-4.32, 1.35, 41.45], [-0.59, -0.97, 38.47], [-3.55, -1.55, 38.45], [-3.55, -1.56, 35.45], [-0.6, -0.97, 35.45], [-0.6, -0.97, 32.43], [-3.55, -1.56, 32.43], [-3.58, -1.56, 29.35], [-0.63, -0.97, 29.47], [-0.64, -1.01, 26.42], [-3.6, -1.58, 26.38], [-7.27, 0.77, 41.41], [-0.6, -0.97, 41.45], [-4.31, 1.36, 38.47], [-7.26, 0.77, 38.45], [-7.27, 0.77, 35.45], [-4.32, 1.35, 35.45], [-4.32, 1.35, 32.43], [-7.27, 0.77, 32.43], [-7.24, 0.77, 29.38], [-4.29, 1.35, 29.47], [-4.27, 1.39, 26.39], [-7.2, 0.8, 26.5], [-5.73, -5.04, 41.41], [-6.5, -2.13, 41.45], [-2.78, -4.46, 38.47], [-5.73, -5.04, 38.45], [-5.73, -5.04, 35.45], [-2.78, -4.46, 35.45], [-2.78, -4.46, 32.43], [-5.73, -5.04, 32.43], [-5.74, -5.04, 29.4], [-2.77, -4.46, 29.44], [-2.76, -4.45, 26.4], [-5.77, -5.06, 26.56], [-2.01, -7.37, 41.41], [-2.78, -4.46, 41.45], [-6.49, -2.13, 38.47], [-2.01, -7.37, 38.45], [-2.01, -7.37, 35.45], [-6.5, -2.14, 35.45], [-6.5, -2.14, 32.43], [-2.01, -7.37, 32.43], [-1.99, -7.37, 29.34], [-6.51, -2.14, 29.45], [-6.51, -2.15, 26.25], [-1.98, -7.37, 26.34]], "relaxed_positions_A": [[-6.45, 1.04, 6.56], [-3.88, -1.05, 6.55], [-0.32, -4.65, 7.54], [-4.04, -2.33, 7.28], [-7.55, 2.05, 8.17], [-2.81, -2.04, 8.18], [-1.72, -4.28, 8.88], [-1.19, -0.37, 8.89], [-1.45, -2.32, 9.64], [-2.91, -4.65, 9.67], [-3.06, -3.43, 10.44], [-7.29, 3.43, 10.44], [-2.43, -1.23, 11.05], [-0.47, -3.43, 11.05], [-4.04, -2.33, 11.84], [-7.76, 0.0, 11.84], [-3.76, -0.4, 12.62], [-6.58, 0.4, 12.62], [-0.28, -1.93, 13.25], [-2.63, -2.72, 13.25], [-2.91, -4.65, 14.03], [-1.45, -2.33, 14.03], [-1.61, -1.09, 14.82], [-1.3, -3.56, 14.82], [-6.15, 1.09, 15.44], [-4.2, -1.09, 15.44], [-7.76, 0.0, 16.22], [-4.04, -2.33, 16.22], [-7.48, 1.93, 17.01], [-2.87, -1.93, 17.01], [-1.73, -4.25, 17.63], [-1.18, -0.4, 17.63], [-1.45, -2.33, 18.42], [-2.91, -4.65, 18.42], [-3.06, -3.42, 19.21], [-7.29, 3.42, 19.21], [-2.44, -1.22, 19.83], [-0.47, -3.43, 19.82], [-4.04, -2.31, 20.62], [-7.75, -0.01, 20.59], [-3.78, -0.37, 21.41], [-6.56, 0.38, 21.39], [-0.22, -2.03, 22.1], [-2.68, -2.61, 22.08], [-2.91, -4.65, 22.68], [-1.45, -2.34, 22.99], [-1.27, -1.07, 23.76], [-1.64, -3.63, 23.72], [-1.92, -8.26, 6.56], [-6.14, 3.6, 6.55], [-2.59, 0.0, 7.54], [-6.3, 2.32, 7.28], [-3.02, -7.25, 8.17], [-5.07, 2.61, 8.18], [-3.98, 0.38, 8.88], [-4.1, -5.02, 8.89], [-4.36, -6.98, 9.64], [-5.17, 0.0, 9.67], [-5.32, 1.22, 10.44], [-2.76, -5.88, 10.44], [-5.34, -5.88, 11.05], [-2.74, 1.23, 11.05], [-6.31, 2.33, 11.84], [-2.59, 0.0, 11.84], [-6.67, -5.05, 12.62], [-1.41, 0.4, 12.62], [-3.19, -6.58, 13.25], [-4.89, 1.93, 13.25], [-5.17, 0.0, 14.03], [-3.72, 2.33, 14.03], [-4.52, -5.75, 14.82], [-3.56, 1.09, 14.82], [-1.62, -8.21, 15.44], [-6.46, 3.56, 15.44], [-2.59, 0.0, 16.22], [-6.31, 2.33, 16.22], [-2.95, -7.38, 17.01], [-5.13, 2.72, 17.01], [-4.0, 0.4, 17.63], [-4.08, -5.05, 17.63], [-3.72, 2.33, 18.42], [-5.17, 0.0, 18.42], [-5.32, 1.23, 19.21], [-2.76, -5.88, 19.21], [-5.35, -5.88, 19.82], [-2.74, 1.22, 19.83], [-6.31, 2.32, 20.63], [-2.59, 0.0, 20.61], [-6.69, -5.04, 21.38], [-1.4, 0.38, 21.4], [-3.13, -6.69, 22.07], [-4.95, 2.02, 22.09], [-5.18, -0.01, 22.77], [-4.36, -6.96, 22.96], [-4.22, -5.66, 23.67], [-3.87, 1.09, 23.74], [-4.19, -3.61, 6.56], [-1.61, -5.7, 6.55], [-5.5, -4.65, 7.54], [-1.78, -6.98, 7.28], [-5.28, -2.6, 8.17], [-0.55, -6.69, 8.18], [-6.89, -4.28, 8.88], [-6.37, -0.37, 8.89], [-6.63, -2.32, 9.64], [-0.65, -9.3, 9.67], [-0.79, -8.08, 10.44], [-5.02, -1.22, 10.44], [-7.61, -1.23, 11.05], [-5.65, -3.43, 11.05], [-1.78, -6.98, 11.84], [-5.5, -4.65, 11.84], [-1.5, -5.05, 12.62], [-4.32, -4.25, 12.62], [-5.45, -1.93, 13.25], [-7.8, -2.72, 13.25], [0.0, 0.0, 14.03], [-6.63, -2.33, 14.03], [-6.78, -1.09, 14.82], [-6.47, -3.56, 14.82], [-3.88, -3.56, 15.44], [-1.93, -5.75, 15.44], [-5.5, -4.65, 16.22], [-1.78, -6.98, 16.22], [-5.22, -2.72, 17.01], [-0.6, -6.58, 17.01], [-6.91, -4.25, 17.63], [-6.35, -0.4, 17.63], [-6.63, -2.33, 18.42], [0.0, 0.0, 18.42], [-0.8, -8.08, 19.21], [-5.02, -1.23, 19.21], [-7.6, -1.23, 19.82], [-5.66, -3.42, 19.82], [-1.78, -6.98, 20.62], [-5.5, -4.65, 20.58], [-1.5, -5.04, 21.37], [-4.31, -4.26, 21.36], [-5.39, -2.01, 22.07], [-7.86, -2.63, 22.05], [-8.07, -4.64, 22.74], [-6.63, -2.33, 22.91], [-6.54, -1.08, 23.68], [-6.72, -3.59, 23.66], [-3.55, -1.55, 41.31], [-4.32, 1.35, 41.36], [-0.6, -0.97, 38.37], [-3.55, -1.55, 38.35], [-3.56, -1.56, 35.35], [-0.61, -0.97, 35.35], [-0.61, -0.97, 32.33], [-3.56, -1.56, 32.33], [-3.59, -1.56, 29.3], [-0.65, -0.97, 29.34], [-0.65, -1.01, 26.4], [-3.63, -1.58, 26.18], [-7.27, 0.77, 41.31], [-0.6, -0.97, 41.36], [-4.32, 1.36, 38.37], [-7.27, 0.78, 38.35], [-7.27, 0.77, 35.35], [-4.32, 1.35, 35.35], [-4.32, 1.35, 32.33], [-7.27, 0.77, 32.33], [-7.24, 0.77, 29.32], [-4.28, 1.35, 29.34], [-4.29, 1.39, 26.37], [-7.2, 0.81, 26.37], [-5.74, -5.04, 41.31], [-6.5, -2.13, 41.36], [-2.78, -4.46, 38.37], [-5.74, -5.04, 38.35], [-5.74, -5.04, 35.35], [-2.79, -4.46, 35.35], [-2.79, -4.46, 32.33], [-5.74, -5.04, 32.33], [-5.75, -5.04, 29.34], [-2.78, -4.46, 29.31], [-2.78, -4.45, 26.39], [-5.79, -5.08, 26.45], [-2.02, -7.37, 41.31], [-2.79, -4.46, 41.36], [-6.5, -2.13, 38.37], [-2.02, -7.37, 38.35], [-2.02, -7.37, 35.35], [-6.51, -2.14, 35.35], [-6.51, -2.14, 32.33], [-2.02, -7.37, 32.33], [-2.0, -7.37, 29.3], [-6.52, -2.13, 29.3], [-6.52, -2.16, 26.23], [-1.99, -7.36, 26.14]], "largest_force_eV_per_A": 0.061}, "run_times": ["structure search with the learned potential PET-MAD and D3 (192 atoms): 462 s on 16 vCPUs (AMD EPYC).", "r²SCAN+rVV10 potentials and edges of a bulk crystal in our DFT code, 2 runs (2 to 12 atoms): 4 to 7 s each on 16 vCPUs (AMD EPYC).", "HSE06 band edges of a bulk crystal in our DFT code, 2 runs (2 to 12 atoms): 4 to 8 s each on 16 vCPUs (AMD EPYC).", "r²SCAN+rVV10 relaxation of a slab in our DFT code, 3 runs (48 to 192 atoms): 31 to 292 s each on 16 vCPUs (AMD EPYC).", "r²SCAN+rVV10 single point of a slab in our DFT code, 3 runs (48 to 192 atoms): 35 to 314 s each on 16 vCPUs (AMD EPYC)."]}